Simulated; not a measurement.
{"material": "P-1 HfZrO₄(110) [baddeleyite (110)] on P3₁21 Te(10-10)", "family": "junctions of semiconductors and insulators", "design": {"substrate": "Te", "film": "HfZrO4", "fit": 1}, "method": "One abrupt interface between two stoichiometric slabs in vacuum, at 0 K, with the film strained to the substrate. Indices are on the axes of each space group's standard setting. Each crystal was relaxed beforehand in r²SCAN+rVV10 in VASP. The learned potential PET-MAD ranked its faces and endings, and with D3 chose the arrangement, and but for magnetic metals and some other magnets set the film's thinning and inner displacements and each slab's far face, which DFT holds as they are. r²SCAN+rVV10 in our DFT code (PAW, 480 eV, dipole correction) relaxed up to 6 Å on each side of the interface, and the same atoms of each slab alone, for up to three pairs of endings. The values are those of the pair with the highest work of separation less the cost of its two cuts, which is the potential's less what the bare slabs gain in DFT. Band edges are those of the unstrained bulk crystals in HSE06, plus any spin–orbit shift from r²SCAN in VASP, lined up by the atoms' potentials in each slab's middle, and followed to the interface along any field there.", "check_against_measurements": {"summary": "The valence offsets were compared with published measurements on 103 pairs, whatever face was measured, and the conduction offsets on 40, many of them derived from measured gaps. They were 0.91 and 0.93 eV off (root mean square). Half of the valence offsets were within 0.38 eV, but 19 missed by over 1 eV, and the worst by 3.9 eV. Sorted afterwards, those with a face that is said to be made neutral by a partly filled plane, or with a warning of a field, did no better than predicting no change, and those with a gap of over 6 eV were about 1.2 eV off. The work and the dipole are unchecked. About a fifth of the library was added after this comparison: most of its magnets, ordered alloys and semimetals, every crystal of over 24 atoms, and those with Pr, Nd or a noble gas.", "properties": {"valence offset": {"bar": "missed, with a mean error in a change of 0.92 eV, against a bar of 0.35 and 1.76 for predicting no change", "least_change_taken_as_resolved": "0.95 eV"}, "conduction offset": {"bar": "missed, with a mean error in a change of 0.70 eV, against a bar of 0.35 and 1.42 for predicting no change", "least_change_taken_as_resolved": "0.95 eV"}}}, "warnings": ["HfZrO₄ is a small ordered cell, which stands for a crystal whose mixed atoms are usually disordered. Its gap and band edges may differ from a random one's by a few tenths of an eV.", "Nothing tests how far the two crystals would react in time, or whether this interface could be grown. Other faces, endings or oxygen contents can give very different values."], "substrate": {"formula": "Te", "space_group": "P3_121", "lattice_lengths_A": [4.467, 4.467, 5.95], "face": "(10-10)", "cells_in_the_ending": 1, "outer_planes_before_relaxing": "Te, Te at 1.0 Å, Te at 2.1 Å", "hse06_gap_eV": 0.41, "r2scan_rvv10_gap_without_spin_orbit_coupling_eV": 0.34, "spin_orbit_coupling_included": true, "bare_ionisation_energy_eV": 4.7, "bare_electron_affinity_eV": 4.29}, "film": {"formula": "HfZrO4", "space_group": "P-1", "lattice_lengths_A": [5.118, 5.194, 5.295], "face": "(110)", "cells_in_the_ending": 1, "outer_planes_before_relaxing": "ZrO₃, Hf at 0.5 Å, O at 0.8 Å, O at 1.5 Å", "on_the_relaxed_bare_face": "each element's outermost atom lies at a depth of 0.0 Å for O, 0.4 Å for Zr and 0.5 Å for Hf", "note": "The lattice lengths are the unstrained crystal's, and the bare levels the strained film's.", "hse06_gap_eV": 5.37, "r2scan_rvv10_gap_without_spin_orbit_coupling_eV": 4.29, "spin_orbit_coupling_included": true, "bare_ionisation_energy_eV": 6.91, "bare_electron_affinity_eV": 1.54}, "fit": "2 cells of HfZrO₄(110) on 3 of Te(10-10), with [1-10] along [1-21-3], in 79.7 Å² and 174 atoms; the film is strained by +5.0% and −0.9% in the plane and −1.4% along its normal", "values": {"valence_offset_eV": -2.38, "conduction_offset_eV": 2.58, "work_of_separation_J_per_m2": 0.48, "shortest_distance_across_A": 2.26, "interface_dipole_eV": -0.16, "alignment": "straddling (type I), with the lower conduction edge in Te and the higher valence edge in Te"}, "standard_errors": {}, "definitions": {"valence_offset_eV": "The film's valence edge less the substrate's.", "conduction_offset_eV": "The film's conduction edge less the substrate's.", "work_of_separation_J_per_m2": "The energy to part the interface into two relaxed slabs, with the film still strained.", "shortest_distance_across_A": "The shortest distance between an atom of the substrate and one of the film.", "interface_dipole_eV": "How far joining raises the film's levels against the substrate's, from where a common vacuum level puts them."}, "search": ["the learned potential PET-MAD, with D3's dispersion, relaxed 32 placings, and has a work of separation of 0.53 J/m² for this one", "Te ends, before relaxing and in one cell of its face, in Te, Te at 1.0 Å, Te at 2.1 Å", "HfZrO₄ ends, before relaxing and in one cell of its face, in ZrO₃, Hf at 0.5 Å, O at 0.8 Å, O at 1.5 Å", "HfZrO₄'s indices are on its ordered cell's axes, and its (110) is the (110) face of its parent baddeleyite"], "other_endings": [], "bonding": "shortest distance across 2.26 Å (O–Te, the film's atom first); contacts within 1.17 times their covalent radii and 0.7 Å of both atoms' shortest: O–Te 1.3 per nm² at 2.26 Å, Hf–Te 1.3 per nm² at 3.10 Å, Zr–Te 2.5 per nm² at 3.35–3.56 Å", "structure": {"cell_A": [[4.467, 5.95, 0.0], [-8.933, 5.95, 0.0], [0.0, 0.0, 53.76]], "symbols": "Te Te Te Te Te Te Te Te Te Te Te Te Te Te Te Te Te Te Te Te Te Te Te Te Te Te Te Te Te Te Te Te Te Te Te Te Te Te Te Te Te Te Te Te Te Te Te Te Te Te Te Te Te Te O O O Zr Hf O O Hf Zr O O O O O O Zr Hf O O Hf Zr O O O O O O Zr Hf O O Hf Zr O O O O O O Zr Hf O O Hf Zr O O O O O O Zr Hf O O Hf Zr O O O O O O Zr Hf O O Hf Zr O O O O O O Zr Hf O O Hf Zr O O O O O O Zr Hf O O Hf Zr O O O O O O Zr Hf O O Hf Zr O O O O O O Zr Hf O O Hf Zr O O O", "substrate_atoms": 54, "positions_from_the_learned_potential_A": [[-1.72, 5.84, 6.85], [-3.4, 7.85, 7.76], [-1.65, 9.83, 8.87], [-3.89, 5.94, 10.77], [-1.18, 7.93, 11.78], [-3.87, 9.92, 12.81], [-1.64, 5.95, 14.63], [-3.42, 7.93, 15.65], [-1.64, 9.92, 16.68], [-3.87, 5.95, 18.49], [-1.18, 7.93, 19.52], [-3.87, 9.92, 20.55], [-1.64, 5.95, 22.36], [-3.42, 7.93, 23.39], [-1.63, 9.93, 24.44], [-3.71, 6.11, 26.57], [-1.06, 7.94, 27.53], [-3.74, 9.98, 28.14], [-6.18, 5.84, 6.85], [1.07, 1.9, 7.76], [2.82, 3.88, 8.87], [-8.36, 5.94, 10.77], [-5.65, 7.93, 11.78], [0.59, 3.97, 12.81], [-6.11, 5.95, 14.63], [1.05, 1.98, 15.65], [2.83, 3.97, 16.68], [-8.34, 5.95, 18.49], [-5.65, 7.93, 19.52], [0.59, 3.97, 20.55], [-6.11, 5.95, 22.36], [1.05, 1.98, 23.39], [2.81, 3.96, 24.39], [-8.37, 6.02, 26.17], [-5.62, 8.03, 27.42], [0.18, 3.76, 28.25], [2.75, 5.84, 6.85], [1.07, 7.85, 7.76], [-1.65, 3.88, 8.87], [0.57, 5.94, 10.77], [-1.18, 1.98, 11.78], [-3.87, 3.97, 12.81], [2.83, 5.95, 14.63], [1.05, 7.93, 15.65], [-1.64, 3.97, 16.68], [0.59, 5.95, 18.49], [-1.18, 1.98, 19.52], [-3.87, 3.97, 20.55], [2.83, 5.95, 22.36], [1.05, 7.93, 23.39], [-1.68, 3.98, 24.43], [0.38, 5.85, 26.33], [-1.41, 1.83, 27.15], [-4.36, 4.55, 28.85], [-2.5, 9.5, 46.91], [-4.64, 10.8, 46.83], [-3.82, 6.77, 46.79], [-7.24, 5.7, 46.55], [-4.44, 8.69, 46.41], [-6.3, 7.64, 46.61], [-4.04, 3.92, 45.49], [-1.35, 8.81, 45.32], [-3.13, 5.8, 45.25], [-6.43, 5.03, 44.94], [-5.67, 9.59, 44.89], [-3.37, 8.23, 44.74], [-4.3, 6.07, 43.43], [-6.55, 7.49, 43.32], [-1.13, 9.23, 43.26], [-4.66, 8.42, 43.08], [-6.35, 5.38, 42.92], [-3.62, 10.24, 42.71], [-5.98, 9.59, 41.95], [-3.22, 5.51, 41.67], [3.97, 5.43, 41.52], [-4.02, 7.58, 41.39], [-7.5, 6.35, 41.3], [-5.27, 4.83, 41.22], [-1.78, 8.7, 39.84], [-4.02, 10.16, 39.77], [-3.03, 5.94, 39.68], [-6.55, 5.13, 39.55], [-3.83, 8.02, 39.39], [-5.54, 6.91, 39.12], [-7.91, 6.29, 38.38], [3.78, 5.19, 38.1], [-6.9, 8.08, 37.94], [-5.95, 4.28, 37.82], [-4.96, 9.0, 37.72], [-2.73, 7.47, 37.65], [-3.71, 5.4, 36.27], [-5.95, 6.85, 36.2], [3.97, 5.62, 36.11], [-4.01, 7.77, 35.98], [-5.76, 4.71, 35.82], [-3.0, 9.56, 35.54], [-5.37, 8.92, 34.8], [-7.1, 7.83, 34.55], [-4.34, 10.73, 34.4], [-3.39, 6.94, 34.24], [-6.89, 5.71, 34.15], [-4.69, 4.17, 34.07], [-1.15, 7.98, 32.76], [-3.35, 9.58, 32.64], [-6.99, 8.18, 32.53], [-5.92, 4.47, 32.33], [-3.18, 7.35, 32.19], [-4.95, 6.3, 31.99], [-7.17, 5.6, 30.98], [-4.56, 10.5, 31.06], [-6.2, 7.51, 30.88], [-0.82, 9.4, 30.71], [-4.33, 8.36, 30.72], [-2.03, 6.69, 30.61], [1.96, 6.52, 46.91], [-0.17, 7.83, 46.83], [0.65, 3.8, 46.79], [-2.77, 2.72, 46.55], [0.02, 5.72, 46.41], [-1.84, 4.66, 46.61], [0.43, 0.94, 45.49], [3.12, 5.84, 45.32], [1.33, 2.82, 45.25], [-1.97, 2.05, 44.94], [-1.21, 6.61, 44.89], [1.09, 5.26, 44.74], [0.17, 3.09, 43.43], [-2.08, 4.51, 43.32], [3.34, 6.26, 43.26], [-0.19, 5.45, 43.08], [-1.89, 2.4, 42.92], [0.84, 7.27, 42.71], [-1.52, 6.62, 41.95], [1.24, 2.54, 41.67], [-0.5, 8.4, 41.52], [0.44, 4.61, 41.39], [-3.03, 3.37, 41.3], [-0.8, 1.85, 41.22], [2.68, 5.72, 39.84], [0.44, 7.18, 39.77], [1.43, 2.97, 39.68], [-2.09, 2.15, 39.55], [0.64, 5.04, 39.39], [-1.07, 3.94, 39.12], [-3.45, 3.32, 38.38], [-0.68, 8.16, 38.1], [-2.43, 5.1, 37.94], [-1.49, 1.31, 37.82], [-0.49, 6.02, 37.72], [1.73, 4.5, 37.65], [0.75, 2.42, 36.27], [-1.49, 3.88, 36.2], [-0.5, 8.59, 36.11], [0.45, 4.8, 35.98], [-1.29, 1.74, 35.82], [1.46, 6.58, 35.54], [-0.89, 5.94, 34.79], [-2.62, 4.85, 34.55], [0.15, 7.75, 34.4], [1.06, 3.95, 34.23], [-2.43, 2.74, 34.18], [-0.21, 1.19, 34.07], [3.3, 5.0, 32.76], [1.13, 6.59, 32.65], [-2.55, 5.18, 32.53], [-1.41, 1.48, 32.25], [1.28, 4.38, 32.19], [-0.48, 3.33, 31.92], [-2.75, 2.59, 30.97], [-0.07, 7.46, 31.1], [-1.77, 4.55, 30.85], [-0.74, 0.51, 30.7], [0.14, 5.43, 30.71], [2.44, 3.73, 30.59]], "relaxed_positions_A": [[-1.72, 5.84, 6.85], [-3.4, 7.85, 7.76], [-1.65, 9.83, 8.87], [-3.89, 5.94, 10.77], [-1.18, 7.93, 11.78], [-3.87, 9.92, 12.81], [-1.64, 5.95, 14.63], [-3.42, 7.93, 15.65], [-1.64, 9.92, 16.68], [-3.87, 5.95, 18.49], [-1.18, 7.93, 19.52], [-3.87, 9.92, 20.55], [-1.64, 5.95, 22.36], [-3.42, 7.93, 23.39], [-1.62, 9.94, 24.41], [-3.76, 6.03, 26.46], [-1.29, 7.9, 27.37], [-3.83, 9.92, 28.05], [-6.18, 5.84, 6.85], [1.07, 1.9, 7.76], [2.82, 3.88, 8.87], [-8.36, 5.94, 10.77], [-5.65, 7.93, 11.78], [0.59, 3.97, 12.81], [-6.11, 5.95, 14.63], [1.05, 1.98, 15.65], [2.83, 3.97, 16.68], [-8.34, 5.95, 18.49], [-5.65, 7.93, 19.52], [0.59, 3.97, 20.55], [-6.11, 5.95, 22.36], [1.05, 1.98, 23.39], [2.81, 3.99, 24.38], [-8.39, 5.99, 26.11], [-5.71, 7.94, 27.34], [0.23, 3.78, 28.2], [2.75, 5.84, 6.85], [1.07, 7.85, 7.76], [-1.65, 3.88, 8.87], [0.57, 5.94, 10.77], [-1.18, 1.98, 11.78], [-3.87, 3.97, 12.81], [2.83, 5.95, 14.63], [1.05, 7.93, 15.65], [-1.64, 3.97, 16.68], [0.59, 5.95, 18.49], [-1.18, 1.98, 19.52], [-3.87, 3.97, 20.55], [2.83, 5.95, 22.36], [1.05, 7.93, 23.39], [-1.67, 3.98, 24.42], [0.41, 5.88, 26.33], [-1.41, 1.84, 27.12], [-4.43, 4.41, 28.76], [-2.47, 9.48, 46.87], [-4.61, 10.78, 46.78], [-3.79, 6.75, 46.74], [-7.21, 5.68, 46.5], [-4.41, 8.67, 46.36], [-6.27, 7.62, 46.56], [-4.01, 3.9, 45.45], [-1.32, 8.79, 45.28], [-3.1, 5.78, 45.2], [-6.4, 5.01, 44.9], [-5.64, 9.57, 44.84], [-3.34, 8.21, 44.7], [-4.27, 6.05, 43.39], [-6.52, 7.47, 43.28], [-1.1, 9.21, 43.22], [-4.63, 8.41, 43.04], [-6.32, 5.36, 42.88], [-3.59, 10.22, 42.66], [-5.95, 9.58, 41.91], [-3.19, 5.5, 41.63], [4.0, 5.41, 41.47], [-3.99, 7.57, 41.34], [-7.47, 6.33, 41.25], [-5.24, 4.81, 41.17], [-1.75, 8.68, 39.8], [-3.99, 10.14, 39.73], [-3.0, 5.93, 39.63], [-6.52, 5.11, 39.5], [-3.8, 8.0, 39.35], [-5.51, 6.89, 39.07], [-7.88, 6.27, 38.34], [3.81, 5.17, 38.05], [-6.87, 8.06, 37.9], [-5.92, 4.26, 37.77], [-4.93, 8.98, 37.68], [-2.7, 7.46, 37.6], [-3.68, 5.38, 36.23], [-5.92, 6.83, 36.15], [4.0, 5.6, 36.06], [-3.99, 7.76, 35.93], [-5.73, 4.69, 35.78], [-2.97, 9.54, 35.5], [-5.34, 8.9, 34.75], [-7.07, 7.81, 34.51], [-4.31, 10.71, 34.35], [-3.36, 6.92, 34.19], [-6.85, 5.68, 34.1], [-4.66, 4.15, 34.02], [-1.12, 7.99, 32.7], [-3.32, 9.56, 32.59], [-6.98, 8.15, 32.49], [-5.88, 4.44, 32.29], [-3.15, 7.32, 32.13], [-4.92, 6.26, 31.95], [-7.13, 5.55, 30.91], [-4.53, 10.47, 31.02], [-6.17, 7.48, 30.84], [-0.76, 9.38, 30.64], [-4.29, 8.32, 30.67], [-1.98, 6.66, 30.56], [1.99, 6.51, 46.87], [-0.14, 7.81, 46.78], [0.68, 3.78, 46.74], [-2.74, 2.7, 46.5], [0.05, 5.7, 46.36], [-1.81, 4.65, 46.56], [0.45, 0.93, 45.45], [3.15, 5.82, 45.28], [1.36, 2.8, 45.2], [-1.94, 2.04, 44.9], [-1.18, 6.59, 44.84], [1.12, 5.24, 44.7], [0.2, 3.07, 43.39], [-2.05, 4.49, 43.28], [3.36, 6.24, 43.22], [-0.16, 5.43, 43.04], [-1.86, 2.38, 42.88], [0.87, 7.25, 42.66], [-1.49, 6.6, 41.91], [1.27, 2.52, 41.63], [-0.47, 8.39, 41.47], [0.47, 4.59, 41.34], [-3.0, 3.35, 41.25], [-0.78, 1.83, 41.17], [2.71, 5.71, 39.8], [0.47, 7.16, 39.73], [1.46, 2.95, 39.63], [-2.06, 2.13, 39.5], [0.67, 5.02, 39.35], [-1.04, 3.92, 39.07], [-3.42, 3.3, 38.34], [-0.66, 8.14, 38.05], [-2.4, 5.08, 37.9], [-1.46, 1.29, 37.77], [-0.46, 6.0, 37.68], [1.76, 4.48, 37.6], [0.78, 2.4, 36.23], [-1.46, 3.86, 36.15], [-0.47, 8.57, 36.06], [0.48, 4.78, 35.93], [-1.26, 1.72, 35.78], [1.49, 6.57, 35.5], [-0.87, 5.93, 34.74], [-2.59, 4.84, 34.51], [0.17, 7.74, 34.36], [1.09, 3.93, 34.19], [-2.4, 2.72, 34.13], [-0.18, 1.16, 34.02], [3.32, 4.98, 32.72], [1.16, 6.57, 32.62], [-2.52, 5.16, 32.48], [-1.37, 1.46, 32.23], [1.32, 4.35, 32.15], [-0.45, 3.31, 31.89], [-2.71, 2.56, 30.93], [-0.03, 7.43, 31.07], [-1.73, 4.52, 30.82], [-0.69, 0.49, 30.69], [0.19, 5.4, 30.67], [2.48, 3.69, 30.55]], "largest_force_eV_per_A": 0.075}, "run_times": ["structure search with the learned potential PET-MAD and D3 (174 atoms): 356 s on 16 vCPUs (AMD EPYC).", "r²SCAN+rVV10 potentials and edges of a bulk crystal in our DFT code, 2 runs (3 to 12 atoms): 4 to 6 s each on 16 vCPUs (AMD EPYC).", "HSE06 band edges of a bulk crystal in our DFT code, 2 runs (3 to 12 atoms): 7 to 9 s each on 16 vCPUs (AMD EPYC).", "r²SCAN+rVV10 relaxation of a slab in our DFT code, 3 runs (54 to 174 atoms): 48 to 854 s each on 16 vCPUs (AMD EPYC).", "r²SCAN+rVV10 single point of a slab in our DFT code, 3 runs (54 to 174 atoms): 20 to 395 s each on 16 vCPUs (AMD EPYC, Intel Xeon)."]}